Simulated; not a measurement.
{"reaction": "WOF4 + SiH2Cl2 → WO(SiHCl2)F3 + HF", "what": "Silylation in the gas: the SiHCl2 of SiH2Cl2 takes the place of F on W, and that leaves with its H.", "about": "One reaction of two uncharged molecules in the gas. The first is a precursor for atomic layer or chemical vapour deposition, a fragment of one or the product of its earlier exchanges, and the other a co-reactant, etchant, by-product or radical that it may meet. Such reactions run where doses overlap, and are only analogues of those on a surface. The reaction was listed by rule, so the same pair may react faster in another way, and its molecules may never have been made. Each is taken as a monomer, though some, such as BH3 and many of Al's, dimerise. Formulas show which atoms are joined, and no multiple bonds.", "method": {"program": "PySCF 2.15.1, in Gaussian basis sets with density fitting. Elements beyond Kr have scalar-relativistic core potentials, and lighter ones no relativity.", "search": "The learned potential OrbMol-v2 searched each molecule's shapes, conformers and spins. It sought the path from random guesses with the bonds half made, and by drawing the free molecules together, and followed each saddle down on both sides. Isomers of one complex are taken to interconvert freely.", "structures": "The lowest few forms of each molecule and the lowest path's saddles were relaxed in ωB97X-D3(BJ), in def2-TZVP with def2-SVP on C and H. So were that path's intermediates, and the reactants' complex and the deepest one where the potential binds them by over 34 kJ/mol, in one whole spin. That functional also gave the harmonic vibrations (by finite differences), the dipoles, the Mayer bond orders and the Hirshfeld charges, whose free atoms are spherical, spin-restricted Hartree–Fock ones. A structure that is marked as repeated is ωB97X-V's instead, as are its vibrations.", "energies": "Single points on those structures in def2-TZVPD, with no counterpoise correction. ωB97M-V is the main method, and each molecule has the spin that is lowest in it. Open shells are unrestricted, and so is a singlet saddle, pair's complex or molecule with a partly filled d shell, where ωB97X-D3(BJ) finds that lower. Those states were tested for stability only in that functional, from which the others start. The d⁰ molecules of Cr, Ru and Os were tested too, unless a doubt says otherwise, but are taken as open shells only where all four functionals prefer that by 8 kJ/mol or more, since exact exchange favours it. Other singlet molecules are restricted and untested. r²SCAN has no exact exchange, and usually puts barriers too low. Spin–orbit coupling is left out, but for the levels of free O, OH and halogen atoms, which are from separate first-order PBE0 runs in our DFT code.", "CCSD(T)": "On restricted Hartree–Fock orbitals with a frozen core, in def2-TZVPP, plus MP2's change on going to def2-QZVPP. It isn't extrapolated to a complete basis. Transition metals' outer s and p shells, and the d shells of Ga to Br and In to I, are correlated in these valence bases with no counterpoise correction, which overbinds their saddles and complexes (by up to 26 kJ/mol, or 39%, in a few tests in MP2).", "thermal_terms": "Ideal gases at 1 bar, of rigid rotors with unscaled harmonic vibrations, each in one conformer. The entropy of modes under about 100 cm⁻¹ is damped by Grimme's formula. All the methods share these terms.", "rates": "Transition-state theory from the free reactants over each saddle, with Eckart's tunnelling. That is in series with their meeting, as hard spheres 5 Å across, and with the products' parting, by detailed balance with such a meeting (or for a single product, with its falling apart at kT/h). They're forward rates, in the limit of high pressure, with any complex in a steady state. An error of 10 kJ/mol changes one eightfold at 300 °C. The shared entropies' error can be tenfold too, and isn't in the spread."}, "known_errors": ["Against measurements on small molecules, ωB97M-V missed three of our five marks. Its reaction enthalpies are off by 7 kJ/mol on average (8%) in 27 cases with no transition metal, which passed, and by 20 (24%) in 14 with one, which missed. Its 16 rates of abstraction are off threefold on average, which passed. Its 12 other rates are off twentyfold, and their changes between like cases by 106%, which missed. The worst are its only two of transition metals: Ti(NMe2)4 with NH3 is ten million times too slow, for no known reason, and Fe(CO)4 with H2, which changes spin, 20,000 times too fast. Its 20 activation energies are off by 7 kJ/mol (42%), which missed. In that order CCSD(T), which lacks that Ti case, is off by 6%, 16%, elevenfold, eightfold and 21%. Four more cases have no calculated rate. Nearly all the rates are of silanes and germanes, and none is of Mo, W, Ru, Rh or Ir, nor of an exchange between centres, a silylation, an addition to an oxo or a transfer of O.", "In 47 random cases with a rate, most of them small, a separate search from other random starts gave one over ten times higher in 1 (2%), by 300,000 times, and over ten times lower in 2.", "DFT refines only the potential's lowest saddle for a stage, unless that fails. "], "molecules": {"WOF4": {"spin": "singlet", "reacting_bonds": ["W–F 1.85 Å, order 1.02"], "charges_e": ["W +1.01"], "dipole_D": 0.39, "symmetry_number": 4}, "SiH2Cl2": {"spin": "singlet", "reacting_bonds": ["H–Si 1.47 Å, order 0.94"], "dipole_D": 1.23, "symmetry_number": 2}, "WO(SiHCl2)F3": {"spin": "singlet", "reacting_bonds": ["W–Si 2.55 Å, order 0.85"], "charges_e": ["W +0.80"], "dipole_D": 0.8, "symmetry_number": 1}, "HF": {"spin": "singlet", "reacting_bonds": ["H–F 0.93 Å, order 0.97"], "dipole_D": 1.9, "symmetry_number": 1}}, "reaction_enthalpy_at_298_K_kJ_mol": {"ωB97M-V": 129.0, "PW6B95-D3(BJ)": 124.4, "PBE0-D3(BJ)": 118.9, "r²SCAN-D4": 141.8, "CCSD(T)": 127.5, "range": "22.9 kJ/mol, 18% of their mean size", "signs": "agree"}, "of_which_zero_point_kJ_mol": -2.3, "reaction_entropy_at_298_K_J_mol_K": -2.8, "ωB97M-V_reaction_free_energy_at_1_bar_kJ_mol": {"100 °C": 130.9, "200 °C": 132.0, "300 °C": 133.1, "400 °C": 134.3}, "paths": [{"whole_spin": "singlet", "tries": 192, "path": "The lowest that one search found. A lower one may exist.", "another_search": "Those tries were in two searches, and the other's path is 0.7 powers of ten slower at 300 °C in ωB97M-V.", "stages": [{"repeated": "So it was repeated in ωB97X-V, which gave any structure and vibrations here. ", "saddle_between": "the reactants' complex and the products' complex, by descents in DFT", "imaginary_mode_cm-1": "1178i", "enthalpy_over_the_free_reactants_at_298_K_kJ_mol": {"ωB97M-V": 206.5, "PW6B95-D3(BJ)": 199.0, "PBE0-D3(BJ)": 186.5, "r²SCAN-D4": 187.9, "CCSD(T)": 204.3, "range": "20.0 kJ/mol, 10% of their mean size", "signs": "agree"}, "of_which_zero_point_kJ_mol": -4.7, "entropy_at_298_K_J_mol_K": -152.9, "parting": ["W–F 2.15 Å, order 0.44", "H–Si 1.85 Å, order 0.37"], "forming": ["W–Si 2.86 Å, order 0.48", "H–F 1.20 Å, order 0.38"], "other_bonds_between_the_two": ["W–H 1.99 Å, order 0.20"], "charge_on_the_first_reactants_atoms_e": -0.1, "structure_Å": "W 0.00 0.00 0.00; F 1.04 0.09 1.53; F -1.16 0.55 -1.32; F 1.44 -0.19 -1.13; F 0.19 2.13 0.19; O -0.67 -1.51 0.28; Cl -2.11 2.64 2.79; Si -2.02 0.83 1.86; H -1.78 -0.21 2.88; H -0.72 1.66 0.83; Cl -3.75 0.45 0.88"}], "lowest_complexes_found": [{"what": "the reactants' complex", "enthalpy_over_the_free_reactants_at_298_K_kJ_mol": {"ωB97M-V": -29.2, "PW6B95-D3(BJ)": -28.8, "PBE0-D3(BJ)": -24.5, "r²SCAN-D4": -27.0, "range": "4.7 kJ/mol, 17% of their mean size", "signs": "agree"}, "entropy_at_298_K_J_mol_K": -147.0, "parting": ["W–F 1.87 Å, order 0.93", "H–Si 1.47 Å, order 0.95"], "forming": ["W–Si 3.84 Å, order 0.00", "H–F 2.77 Å, order 0.00"], "other_bonds_between_the_two": ["W–Cl 2.89 Å, order 0.22"], "charge_on_the_first_reactants_atoms_e": -0.12}]}], "rates": {"°C": [100, 200, 300, 400], "log10_rate_constant_cm3_per_molecule_and_s": {"ωB97M-V": [-43.0, -36.9, -33.0, -30.1], "PW6B95-D3(BJ)": [-41.9, -36.1, -32.3, -29.5], "PBE0-D3(BJ)": [-40.2, -34.7, -31.1, -28.6], "r²SCAN-D4": [-40.4, -34.9, -31.3, -28.7], "CCSD(T)": [-42.7, -36.7, -32.8, -30.0], "range": [2.8, 2.2, 1.9, 1.5]}, "ωB97M-V_log10_chance_per_collision": [-33.4, -27.4, -23.5, -20.7], "ωB97M-V_limited_at_300_°C_by": "a saddle", "ωB97M-V_tunnelling_factor_at_the_highest_saddle": [2.8, 1.8, 1.5, 1.3]}, "run_times": ["search over shapes, conformers and spins, with the learned potential OrbMol-v2, 4 runs (2 to 9 atoms): 12 to 34 s each on 4 vCPUs (AMD EPYC, Intel Xeon).", "ωB97X-D3(BJ) relaxations and vibrations, and single points in four functionals, in PySCF, 2 runs (6 to 9 atoms): 185 to 886 s each on 8 vCPUs (AMD EPYC).", "ωB97X-D3(BJ) relaxations and vibrations, and single points in four functionals, in PySCF, 2 runs (2 to 5 atoms): 10 to 66 s each on 4 vCPUs (AMD EPYC).", "search for a reaction's path, with the learned potential OrbMol-v2, 2 runs (11 atoms): 297 to 580 s each on 16 vCPUs (AMD EPYC).", "ωB97X-D3(BJ) saddle search and vibrations, and single points in four functionals, in PySCF, 2 runs (11 atoms): 1,887 to 2,757 s each on 16 vCPUs (AMD EPYC, Intel Xeon).", "ωB97X-V saddle search and vibrations, and single points in four functionals, in PySCF, 2 runs (11 atoms): 2,922 to 3,475 s each on 32 vCPUs (AMD EPYC, Intel Xeon).", "ωB97X-D3(BJ) relaxation of a complex, its vibrations, and single points in four functionals, in PySCF, 2 runs (11 atoms): 759 to 1,270 s each on 16 vCPUs (AMD EPYC).", "CCSD(T) in a triple-zeta basis, and MP2 in that and a quadruple-zeta one, in PySCF, 2 runs (11 atoms): 2,823 to 3,475 s each on 32 vCPUs (AMD EPYC, Intel Xeon).", "CCSD(T) in a triple-zeta basis, and MP2 in that and a quadruple-zeta one, in PySCF (6 atoms): 486 s on 8 vCPUs (AMD EPYC).", "CCSD(T) in a triple-zeta basis, and MP2 in that and a quadruple-zeta one, in PySCF, 2 runs (2 to 5 atoms): 4 to 63 s each on 4 vCPUs (AMD EPYC).", "CCSD(T) in a triple-zeta basis, and MP2 in that and a quadruple-zeta one, in PySCF (9 atoms): 1,981 s on 16 vCPUs (AMD EPYC)."]}